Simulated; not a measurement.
{"formula": "BaTi8S16", "space_group": "P-3m1", "property": "Bader charges", "method": {"name": "r²SCAN+rVV10, with Bader's analysis of the density", "program": "our DFT code", "known_error": "In our tests on over 100 crystals, our DFT code's and VASP's mean charges of an element differed by 0.01 e in the median, and by about 0.3 e at most, in perchlorates, where our DFT code's match a calculation with all the electrons."}, "notes": ["Sites are numbered by element in the order of the structure's list, and are given only where an element's atoms differ by 0.05 e or more.", "A Bader charge is not an oxidation state: in a salt it's usually smaller, and in an alloy it also counts how the atoms share the space.", "Our own script averages the atoms' charges, and gives any maximum of the density on a bond between two like atoms of a non-metal or metalloid to those atoms.", "Electrons between the atoms, as in an electride, count as an atom's unless the density has a maximum there."], "values": {"mean_charges_e": {"Ba": 1.58, "Ti": 1.83, "S": -1.01}, "charges_of_unlike_sites_e": {"S1": -1.03, "S2": -0.95, "S3": -0.95, "S4": -1.1}, "mean_basin_volumes_Å3": {"Ba": 29.8, "Ti": 8.8, "S": 26.2}}, "structure": {"cell": {"a": 6.827, "c": 13.411}, "sites": [["Ba", "1a", 0, 0, 0], ["Ti", "2c", 0, 0, 0.2898], ["Ti", "6i", 0.4983, 0.5017, 0.2877], ["S", "2d", "1/3", "2/3", 0.1788], ["S", "2d", "1/3", "2/3", 0.6102], ["S", "6i", 0.1669, 0.8331, 0.3919], ["S", "6i", 0.1675, 0.8325, 0.82]], "relaxed_in": "r²SCAN+rVV10", "starting_structure": "a guess, made by putting other elements into another crystal's structure, and relaxing or resizing it with learned potentials"}, "ground_state": {"method": "r²SCAN+rVV10", "program": "our DFT code", "energy_above_hull_meV_per_atom": 4, "magnetic_order": "none"}, "notes_on_the_results": {"notes": ["The basins leave out 4% of the cell, where the density is under 0.001 electrons per bohr³."]}, "run_times": {"this_property": ["Our DFT code, r²SCAN+rVV10 single point with Bader charges (25 atoms, 243 k-points): 22 s on 16 vCPUs (AMD EPYC)."]}}